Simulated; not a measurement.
{"what": "One Ar atom of 25 eV hits α-quartz SiO₂(0001) with 9.7 geminal silanols per nm², after 6.3 exchanges per nm² of OH for F, along the normal, as an ion from a plasma would", "aimed_at": "point 1 of an evenly scattered sequence", "series": "Other records change one of the energy, the projectile, the angle, the aim and the surface.", "method": "Born–Oppenheimer dynamics on r²SCAN forces from plane-wave PAW DFT in VASP, at a cutoff of 400 eV, with the PAW files Si_GW, O_GW_new, H_GW, F_GW_new and Ar_GW, the Γ point, Gaussian smearing of 0.08 eV and no dipole correction. Our script moved the atoms by velocity Verlet, with a varying time step. The slab was relaxed in r²SCAN, to forces of 0.03 eV/Å, and starts at rest, with no thermal or zero-point motion. The Ar arrives as a neutral atom with 25 eV far from the surface, and stands for an ion that has been neutralised on its way in. The atoms at the slab's back are on weak springs, with friction and a mass of at least 16 daltons, so that they take up the shock as a deep solid would. Atoms over 4.8 Å to the side of the first contact have a weaker friction, which takes up what would have spread sideways, unless the projectile has touched them or they're off their sites. Spin-polarised states are tried as atoms come loose. They're also tried every 70 steps while a bond is broken. If a trial's state is lower, and the atom or group that gains the moment is loose, that gets the difference back as motion, having been pulled back by too high a state. Otherwise the difference is lost. Whatever comes clear of the slab is taken out of the cell, and its energy is corrected for the rest of its way by calculating it and the slab apart. The run ends 60 fs after the last atom had 1 eV or was on its way out, or at a limit of time or steps. It goes on for up to 510 fs after the hardest collision while a halogen, or a projectile heavier than He, is driven in and most of the energy is potential, since it may then rebound. If a bond has changed, an atom other than H is over 2 Å from its place, or the slab has gained or lost an atom, it's then relaxed with its back held, which is a sudden quench.", "surface": "The slab was cut from the bulk crystal, with five planes of Si. Its lowest layers are held at the bulk's places, and their cut bonds are capped with OH. Its top was annealed with the learned potential PET-MAD-S 1.6, and r²SCAN+rVV10 then chose among several forms. The modified layer is the lowest of 8,258 structures that a search on learned potentials tried, of which r²SCAN+rVV10 in our DFT code relaxed and ranked the best. It needn't be the form that a plasma leaves. The cell is Si₃₅O₇₅F₉H₁₉, over 144 Å², and 9.5 Å thick. Here only 49 atoms count as its back, and the rest are free. Before the impact, as judged by distance, 9 of the cell's 9 F atoms are already bonded to the host (as 5 SiF and 2 SiF₂).", "known_errors": "This is one trajectory, and no yield or mean. The first collision changes smoothly with the aim and the energy, but what leaves and what damage stays can change wholly with a shift of a few tenths of an Å, as a real surface's vibrations would bring. The surface is undamaged, where one under a plasma is soon disordered. The electrons stay in their ground state, so an ion's neutralisation energy and any heating of the electrons are left out. Along the part of its path that lies no more than 1 Å outside the slab, Lindhard and Scharff's formula puts the projectile's loss to them at 0.4 eV (2% of its energy), which is only a rough guide for so slow an atom, and ignores the slab's gap, which should lessen it. The usual cells' sizes and frictions were tested with the learned potential NEP89 and a ZBL repulsion, on 780 impacts of Ar at 25 to 75 eV on 13 surfaces, against cells of about 800 to 1,500 atoms, which for the amorphous ones were wider but no deeper. The projectile's fate was the same in 97%, and the energy that it kept differed by a mean 0.4% of the impact's. Where either cell lost an atom off its top, both lost as many in about 70%. The counts of broken bonds differed by 28% of their mean. This sort of impact hasn't been checked against measurements.", "doubts": ["Some of these results are doubtful; see the notes after them."], "depths": "Depths count down from the host's top, which is the highest atom of its own elements in the slab at rest, outside any loose molecule, and are negative above that. Bonds are judged by distance.", "first_atoms_near_the_line_of_flight_in_r²SCAN": [{"atom": "F", "depth_Å": 0.02, "off_the_line_by_Å": 0.42, "bonded_to": "1 Si", "its_shortest_bond_Å": 1.61, "Bader_charge_e": -0.84}, {"atom": "H", "depth_Å": 0.09, "off_the_line_by_Å": 1.7, "bonded_to": "1 O", "its_shortest_bond_Å": 0.98, "Bader_charge_e": 0.72}, {"atom": "Si", "depth_Å": 1.11, "off_the_line_by_Å": 1.58, "bonded_to": "3 O and 1 F", "its_shortest_bond_Å": 1.59, "Bader_charge_e": 3.23}, {"atom": "O", "depth_Å": 2.33, "off_the_line_by_Å": 1.3, "bonded_to": "2 Si", "its_shortest_bond_Å": 1.61, "Bader_charge_e": -1.62}], "outcome_in_r²SCAN": "The Ar is reflected, and keeps 0.42 eV (1.7% of its energy). Nothing else leaves within 352 fs. Once relaxed, atoms of the slab that have moved by over 1 Å: 1 Si, 1 F and 1 H (the deepest began 1.1 Å beneath the host's top). The furthest move is 3.11 Å. Bonds between its remaining atoms that are broken: 1 Si–F. New ones: 1 Si–F and 1 Si–O (1.74 to 1.88 Å).", "the_trajectory_in_r²SCAN": {"fs": 352, "steps": 240, "the_projectile's_greatest_depth_Å": 0.27, "its_closest_approaches_Å": {"F": 1.57, "H": 1.95, "O": 2.24, "Si": 2.51}, "what_came_clear": [{"what": "Ar", "through": "the top", "clear_after_fs": 292, "kinetic_energy_far_away_eV": 0.42, "degrees_from_the_normal": 29, "turned_by_degrees": 151, "cost_of_the_rest_of_its_way_when_taken_out_eV": 0.03}], "greatest_kinetic_energy_of_one_of_the_slab's_atoms_eV": {"Si": {"in_the_trajectory": 4.43, "from_a_head-on_collision_of_two_free_atoms": 24.24}, "O": {"in_the_trajectory": 4.27, "from_a_head-on_collision_of_two_free_atoms": 20.42}, "H": {"in_the_trajectory": 0.27, "from_a_head-on_collision_of_two_free_atoms": 2.4}, "F": {"in_the_trajectory": 9.96, "from_a_head-on_collision_of_two_free_atoms": 21.84}}, "where_the_energy_is_at_the_end_eV": {"the_motion_of_all_that_left": 0.42, "the_motion_of_all_that_stayed": 4.83, "potential_energy": 9.17, "taken_up_by_friction": 11.14, "lost_by_the_total's_error": -0.56}, "some_steps": {"columns": ["fs", "the projectile's depth, Å", "its kinetic energy, eV", "its nearest atom, Å", "the slab's kinetic energy, eV", "the potential energy, eV"], "rows": [[1.2, -3.2, 25.01, "F 3.25", 0.0, -0.01], [7.1, -2.55, 24.85, "F 2.60", 0.0, 0.13], [13.0, -1.91, 23.06, "F 1.99", 0.07, 1.82], [20.4, -1.22, 11.17, "F 1.57", 4.47, 9.35], [34.0, -0.64, 3.17, "H 1.96", 15.37, 6.47], [50.2, -0.24, 2.68, "H 2.12", 11.88, 10.52], [71.2, 0.16, 0.88, "O 2.24", 7.61, 16.54], [111.7, 0.21, 0.12, "H 2.38", 9.43, 14.64], [152.2, -0.09, 0.22, "H 2.08", 8.82, 13.47], [233.2, -1.04, 0.45, "F 3.18", 6.91, 11.47], [273.7, -1.57, 0.46, "F 3.52", 6.28, 10.47], [314.2, null, null, null, 5.82, 9.44]]}}, "the_hardest_collision": {"about": "The step with the greatest force on the projectile, before anything had left. Its potential energy counts from the slab at rest and the projectile far away, and is a single point in each method on r²SCAN's structures.", "fs": 20.4, "depth_Å": -1.22, "nearest_atom": "F", "distance_Å": 1.57, "r²SCAN_force_eV_per_Å": 29.4, "the_projectile's_kinetic_energy_eV": 11.17, "potential_energy_eV": {"r²SCAN": 9.35, "r²SCAN+rVV10": 9.25, "PBEsol": 8.97, "RPBE": 9.75}, "the_methods'_spread": "0.78 eV, which is 3% of the impact's energy"}, "afterwards": {"about": "The slab was relaxed in r²SCAN to forces of 0.05 eV/Å, which can leave a few tenths of an eV of strain. The lasting energy is that of this slab, and of each atom or group that was taken out, relaxed and at rest, over the untouched slab's and the free projectile's. The other methods' are single points on r²SCAN's structures.", "lasting_energy_eV (negative is downhill)": {"r²SCAN": 3.94, "r²SCAN+rVV10": 3.81, "PBEsol": 3.64, "RPBE": 4.33}, "methods_on_its_sign": "they agree", "starting_places_with_no_like_atom_within_1_Å": "1 Si, 1 F and 1 H", "the_furthest_moves_of_over_1_Å": ["F from 0.36 -0.22 -0.02 to -0.19 0.43 -3.01", "H from 0.58 1.60 -0.09 to 0.32 1.23 -1.46", "Si from 1.11 -1.12 -1.11 to 1.67 -1.96 -1.97"]}, "starting_structure": {"about": "36 atoms at and beneath the first contact, relaxed in r²SCAN. All places are in Cartesian Å, with x and y from the aim, and z from the host's top. The line of flight crosses x = y = 0 at z = 2.23.", "cell": [[6.439, 11.153, 0.0], [-12.878, 0.0, 0.0], [0.0, 0.0, 23.5]], "r²SCAN_gap_on_these_k-points_eV": 6.53, "atoms": ["F -4.22 1.12 0.16", "F -0.58 4.36 0.15", "F -3.37 -3.58 0.06", "H 2.90 2.79 0.03", "O 1.03 -5.03 0.00", "F 0.36 -0.22 -0.02", "O 3.86 3.00 -0.02", "H 0.58 1.60 -0.09", "H 1.25 -3.26 -0.18", "O 1.03 2.40 -0.43", "O 1.71 -2.43 -0.45", "F -2.94 -0.91 -0.62", "Si 0.21 3.67 -1.03", "Si -2.54 -4.30 -1.06", "Si -3.53 0.47 -1.09", "Si 1.11 -1.12 -1.11", "Si 4.68 2.14 -1.13", "O 1.38 4.61 -1.59", "O -1.35 -3.35 -1.60", "O -2.31 1.37 -1.62", "O 2.35 -0.25 -1.68", "O -0.84 3.39 -2.23", "O -4.60 0.30 -2.29", "O 0.05 -1.30 -2.33", "O 3.72 1.84 -2.39", "Si -1.87 2.32 -2.86", "Si -0.95 -2.44 -2.88", "Si 2.71 0.70 -2.93", "O 1.40 1.41 -3.54", "O -2.26 -1.75 -3.54", "O 2.35 -3.35 -3.54", "O -1.16 1.46 -4.02", "O -0.23 -3.33 -4.02", "O 3.42 -0.15 -4.11", "Si 0.29 1.21 -4.69", "O 0.32 -0.28 -5.31"]}, "notes_on_the_results": {"doubts": ["The total energy rose by up to 0.56 eV (2% of the impact's energy)."]}, "run_times": ["r²SCAN relaxation in VASP (138 atoms): 1,604 s on 32 vCPUs (Intel Xeon).", "single points of a free atom or molecule in VASP, in several spin states (r²SCAN) (1 atoms): 32 s on 16 vCPUs (AMD EPYC).", "a leg of a r²SCAN trajectory in VASP, 2 runs (139 atoms): 3,848 to 7,250 s each on 32 vCPUs (AMD EPYC, Intel Xeon).", "r²SCAN relaxation in VASP, after an impact (138 atoms): 1,409 s on 32 vCPUs (AMD EPYC).", "single points in VASP (r²SCAN, r²SCAN+rVV10, PBEsol, RPBE), 3 runs (138 to 139 atoms): 393 to 558 s each on 32 vCPUs (AMD EPYC, Intel Xeon).", "single points of a free atom or molecule in VASP, in several spin states (r²SCAN, r²SCAN+rVV10, PBEsol, RPBE) (1 atoms): 54 s on 16 vCPUs (AMD EPYC).", "r²SCAN single point in VASP, with Bader's charges by critic2 (138 atoms): 198 s on 32 vCPUs (AMD EPYC)."]}